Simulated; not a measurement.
{"film": "amorphous Ga–Zn oxide (Ga:Zn = 1:2)", "defect": "one added F", "series": "Added F atoms in amorphous Ga–Zn oxide (Ga:Zn = 1:2), from site to site", "method": "Plane-wave PAW DFT in our DFT code, at the one k-point (¼, ¼, ¼) and at the film's own fixed lattice. r²SCAN found the structures, with the middle of a smooth cutoff at 330 eV in the searches and then at 540 eV. HSE06, DD-PBE0 and HISS are single points at those structures, at 510 eV. DD-PBE0 has 1/ε∞ = 0.302 of exact exchange, by the film's calculated ε∞, and HISS is a double range-separated hybrid. An even number of electrons was relaxed without spin, and then tested for a lower magnetic state in r²SCAN, but not in the hybrids. \"HSE06, relaxed\" is no single point, but has each structure converged again in HSE06. At each charge DFT relaxed starting structures about the site. Where a first round of those gave a form of the wanted sort, with an even number of electrons, a learned potential proposed more. The lowest form of that sort was taken, which needn't be the lowest in the cell. Where hops were searched, it then settled, step by step, into any lower minimum that it reaches with its charge kept, either over less than 0.2 eV or, if that minimum is no hop away, by a way no higher than its lowest hop. The film wasn't annealed about it. Only the ion F⁻ was searched, between the film's atoms or in the place of an O that it pushes out. The first starts lay within about 3.5 Å of the chosen O, and were followed wherever they relaxed to. A hop moves the defect by over 1.5 Å, or changes which anions are bonded to each other. It keeps its charge all the way, and in r²SCAN has a barrier back of at least 0.15 eV. Ways on which the charge leaves for a band weren't aimed at, and don't count. A move of under 2.5 Å counts only if the ion both loses a metal and gains one. Changing places with an O was hardly searched. A hop may only cross the void that it's in, and leaving that can take several times as much, so the lowest doesn't show how mobile it is. A hop's barrier is r²SCAN's highest saddle over the start, with no zero-point energy or correction for images. Where it has several, those within 0.1 eV of that one were tested too, and some lower ones, as where its prefactor is large. Its rate adds the waiting time over any of them that lengthens the wait by a quarter or more in some method. An untested one may still be the slowest. A rate is along that one way, and counts no time in any minimum but the start. A hop's end may fall further. A single hop may be undone, so these aren't the activation energies of diffusion. Climbing-image nudged elastic bands (NEBs) ran towards the likeliest neighbouring minima. A saddle was sought at each hump, and any that converged was relaxed down both sides, until saddles, or NEBs with no hump, joined the two ends, or a few rounds had run. The lowest hops found are given, with each sort of end in turn. Rates are from harmonic transition-state theory with quantum modes and no thermal expansion, times Skodje and Truhlar's tunnelling factor for a parabolic barrier. A prefactor is one saddle's rate divided by exp(−barrier/kT), so it includes the zero-point energy, which the barrier leaves out. Every method's rate has r²SCAN's prefactor, in which any other mode within 15 cm⁻¹ of zero counts as 15. The modes are the whole cell's, at the lower cutoff. Structures and charges are r²SCAN's. A way that was still unjoined after a few rounds of NEBs was dropped, unless those put it under every joined hop, in which case more were run. In, Ga and Zn count as bonded to O, F or N within 2.65, 2.35 and 2.5 Å, and to Cl within 0.35 more. Two anions are bonded within 2.1 Å, or 2.3 with Cl. A metal's count of O leaves out an added O₂. Its bond to O is broken or made if it passes that length by 0.15 Å on both sides.", "film's_making": "The film is modelled by 7 cubic, periodic and stoichiometric cells of 156 atoms, with no surface and no hydrogen of their own. A learned potential cooled each from a melt, at 30 K/ps from 1,900 to 700 K, at no pressure. Most compositions were cooled more slowly, but those like this one then tend to crystallise. 1 more of this film's cells was dropped for beginning to crystallise. r²SCAN relaxed the cells to zero pressure, though a cube keeps a shear stress of about 1 GPa, and aged them: it put a vacancy (neutral, and +2) or a proton at each O, or a hydride beside each metal atom, relaxed, undid that and relaxed again, and kept any form that was over 0.04 eV lower with no O–O or metal–metal bond. A wider search can still find lower ones. A sputtered or ALD film isn't made so, and its structure may differ.", "known_errors": "At 14 sites of seven such defects in two compositions, r²SCAN's search was repeated with about twice the starts and paths. Two, of F and Cl in an O's place, found lower starts and hadn't ended. Of the others' 14 lowest barriers, eight stayed within 0.05 eV, and six fell, by 3 to 23%, so a lower hop is often missed. Converged again in cells four times as large, in r²SCAN at the lower cutoff, 13 barriers moved by 0.06 eV (root mean square; 4% of their mean), and one of them by about 20%. Another, which moves 26 atoms, didn't converge there. At the same structures, 94 r²SCAN barriers, none of them O₂'s, differed in VASP by 0.05 eV (root mean square; 4% of their mean), and the oxide ion's by 9%. Against the RPA at the same structures, 131 barriers of F, Cl, N₂ and the oxide ion differed by 8% in r²SCAN, 4% in HSE06, 5% in DD-PBE0 and 14% in HISS (root mean squares, over their mean of 1.3 eV). These defects' prefactors weren't tested, and nor was the harmonic approximation.", "lab_check": "We know of no measured barrier or rate that is surely this defect's, so these values are unchecked.", "cell": {"atoms": "Ga24 Zn48 O84", "side_Å": 12.54, "film's_density_g/cm³": 5.14}, "site": "cell 6, site 126, an O that was chosen at random, apart from its cell's others", "charges": [{"charge": "−1", "start": {"it_is": "a fluoride ion", "its_anions": [{"atom": "F", "its_metals_(and_how_many_O_each_has)": "Zn at 2.03 Å (4 O), Zn at 2.04 Å (3 O), Zn at 2.20 Å (3 O)", "Bader_charge_e": -0.79}]}, "search": "21 relaxations at neighbouring places, 22 NEBs and 27 saddles, some of which may be the same", "hops": [{"hop": "F moves to another place", "its_move_Å": 3.53, "its_metals": {"kept": "none", "lost": "Zn3", "gained": "Ga"}, "saddles_on_the_way": 2, "film's_change": {"furthest_move": "F by 3.53 Å", "move_over_0.5_Å": "1 F, 1 Ga and 1 Zn", "bonds_broken": "1 Ga–O"}, "saddle": {"its_unstable_mode_moves_most": "F", "its_anions": [{"atom": "F", "its_metals_(and_how_many_O_each_has)": "Ga at 1.90 Å (4 O)", "Bader_charge_e": -0.8}], "atoms_within_3.5_Å_of_the_moving_F_xyz": "F 0.00 0.00 0.00; Ga 0.00 -1.90 -0.06; O 1.53 -1.59 -1.19; Ga 1.30 -0.08 -2.19; O -1.82 -1.97 -0.35; O -0.05 -2.54 1.75; O -0.26 0.18 -3.11; O -2.90 0.77 -1.29; O 2.58 -1.28 1.70; O 2.35 1.36 -2.15; Zn -3.38 -0.83 -0.29", "imaginary_wavenumber_cm⁻¹": 98}, "end": {"it_is": "a fluoride ion", "its_anions": [{"atom": "F", "its_metals_(and_how_many_O_each_has)": "Ga at 1.83 Å (3 O)", "Bader_charge_e": -0.8}]}, "end_over_the_start_eV": {"r²SCAN": 0.27, "HSE06": 0.22, "DD-PBE0": 0.26, "HISS": 0.3, "HSE06, relaxed": 0.23}, "barrier_eV": {"r²SCAN": 0.99, "HSE06": 0.99, "DD-PBE0": 1.05, "HISS": 1.16, "HSE06, relaxed": 0.97}, "barrier's_range_across_methods": {"eV": 0.19, "percent_of_their_mean": 19}, "zero-point_change_eV": -0.04, "rates": {"100 °C": {"prefactor_THz": 34.0, "log10_of_the_rate_per_second": {"r²SCAN": 0.2, "HSE06": 0.2, "DD-PBE0": -0.7, "HISS": -2.1, "HSE06, relaxed": 0.5}, "range_in_decades": 2.6}, "250 °C": {"prefactor_THz": 30.0, "log10_of_the_rate_per_second": {"r²SCAN": 4.0, "HSE06": 3.9, "DD-PBE0": 3.3, "HISS": 2.3, "HSE06, relaxed": 4.1}, "range_in_decades": 1.8}, "400 °C": {"prefactor_THz": 28.0, "log10_of_the_rate_per_second": {"r²SCAN": 6.1, "HSE06": 6.0, "DD-PBE0": 5.6, "HISS": 4.8, "HSE06, relaxed": 6.2}, "range_in_decades": 1.4}}}, {"hop": "F moves to another place", "its_move_Å": 3.23, "its_metals": {"kept": "Zn", "lost": "Zn2", "gained": "GaZn"}, "saddles_on_the_way": 2, "film's_change": {"furthest_move": "F by 3.23 Å", "move_over_0.5_Å": "1 F, 5 O and 2 Zn", "bonds_broken": "5 Zn–O", "bonds_made": "7 Zn–O"}, "saddle": {"its_unstable_mode_moves_most": "O", "its_anions": [{"atom": "F", "its_metals_(and_how_many_O_each_has)": "Zn at 1.90 Å (2 O), Zn at 1.98 Å (4 O)", "Bader_charge_e": -0.76}], "moving_O's_metals": "Ga at 1.78 Å (4 O), Zn at 1.84 Å (4 O), Zn at 2.33 Å (4 O)", "atoms_within_3.5_Å_of_the_moving_O_xyz": "O 0.00 0.00 0.00; Ga 0.91 -0.13 1.53; Zn -0.53 -0.56 -1.68; Zn 1.34 1.52 -1.14; Zn -1.49 -2.13 0.98; O 0.15 1.26 2.51; O 0.65 0.63 -2.68; O -2.47 0.07 -1.64; O 2.56 0.66 1.36; O 0.98 -1.66 2.50; F -0.06 -3.18 0.31; O 0.64 3.15 -0.32; Zn 0.13 2.93 1.60; O -0.72 -2.28 -2.37; Ga -3.30 1.01 -0.26", "imaginary_wavenumber_cm⁻¹": 186}, "end": {"it_is": "a fluoride ion", "its_anions": [{"atom": "F", "its_metals_(and_how_many_O_each_has)": "Zn at 1.99 Å (4 O), Zn at 2.03 Å (3 O), Ga at 2.15 Å (4 O)", "Bader_charge_e": -0.79}]}, "end_over_the_start_eV": {"r²SCAN": 1.05, "HSE06": 1.15, "DD-PBE0": 1.21, "HISS": 1.4, "HSE06, relaxed": 1.15}, "barrier_eV": {"r²SCAN": 1.57, "HSE06": 1.63, "DD-PBE0": 1.66, "HSE06, relaxed": 1.62}, "barrier's_range_across_methods": {"eV": 0.19, "percent_of_their_mean": 11}, "zero-point_change_eV": -0.05, "other_saddles_that_slow_it": [{"over_r²SCAN's_highest_eV": {"r²SCAN": -0.01, "HSE06": 0.08, "DD-PBE0": 0.16, "HISS": 0.38}, "imaginary_wavenumber_cm⁻¹": 102, "zero-point_change_eV": -0.14, "prefactor_THz": {"100 °C": 2000.0, "250 °C": 1100.0, "400 °C": 840.0}}], "rates": {"100 °C": {"prefactor_THz": 1300.0, "log10_of_the_rate_per_second": {"r²SCAN": -6.2, "HSE06": -7.8, "DD-PBE0": -9.2, "HISS": -13.6, "HSE06, relaxed": -7.7}, "range_in_decades": 7.3}, "250 °C": {"prefactor_THz": 1200.0, "log10_of_the_rate_per_second": {"r²SCAN": -0.3, "HSE06": -1.5, "DD-PBE0": -2.5, "HISS": -5.5, "HSE06, relaxed": -1.4}, "range_in_decades": 5.3}, "400 °C": {"prefactor_THz": 1200.0, "log10_of_the_rate_per_second": {"r²SCAN": 3.0, "HSE06": 2.1, "DD-PBE0": 1.3, "HISS": -1.1, "HSE06, relaxed": 2.1}, "range_in_decades": 4.1}}, "notes": ["Its prefactor is unusually large, as the modes are much softer at the saddle. The harmonic rate may be too high.", "Its rates count the other saddle given too, while the barrier and the prefactor beside them are those of r²SCAN's highest alone. A height over it is from single points at both saddles, as the search left them, with spin tested only at a narrow gap. Relaxed HSE06 takes HSE06's."]}], "barriers_of_the_other_hops_that_were_found,_in_r²SCAN_at_the_lower_cutoff_eV": [1.61, 1.61, 1.82, 2.37]}], "note_on_the_runs": "A run of rough relaxations has up to four, with the time of all and the steps of the longest.", "run_times": ["rough r²SCAN relaxations of a search, in our DFT code, 6 runs (157 atoms): 132 to 943 s each on 4 vCPUs (AMD EPYC, AMD EPYC 9755, Intel Xeon).", "rough r²SCAN bands, with their saddles and descents, in our DFT code, 22 runs (157 atoms): 200 to 6,559 s each on 4 vCPUs (AMD EPYC, AMD EPYC 9755, Intel Xeon).", "r²SCAN saddle search and single point, in our DFT code, 2 runs (157 atoms): 232 to 308 s each on 8 vCPUs (AMD EPYC, AMD EPYC 9755).", "single points in HSE06, DD-PBE0, HISS, with the search for lower states, in our DFT code, 4 runs (157 atoms): 35 to 39 s each on one H100.", "HSE06 saddle search and single point, in our DFT code, 2 runs (157 atoms): 26 to 71 s each on one H100.", "r²SCAN relaxation and single point, in our DFT code, 2 runs (157 atoms): 238 to 260 s each on 8 vCPUs (AMD EPYC 9755).", "HSE06 relaxation and single point, in our DFT code, 2 runs (157 atoms): 20 to 22 s each on one H100.", "the whole cell's rough r²SCAN force constants, by finite differences, in our DFT code, 4 runs (157 atoms): 165 to 197 s each on one H100.", "single points in r²SCAN, HSE06, DD-PBE0, HISS, with the search for lower states, in our DFT code, 2 runs (157 atoms): 47 to 50 s each on one H100."]}